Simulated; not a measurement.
{"material": "amorphous Si₇₁La₂₉ oxide", "family": "silicate, aluminate and oxynitride glasses", "design": {"Al": 0, "Mg": 0, "Sr": 0, "La": 29, "Y": 0, "Sc": 0, "Ta": 0, "Ti": 0, "nitrogen": 0}, "nominal_atomic_percent": {"Si": 24.87, "La": 10.16, "O": 64.97}, "method": "One small cell of this glass, which a learned potential quenched from the melt. r²SCAN in the DFT code relaxed the atoms without spin, in a cell whose volume the potential had set, and HSE06 was run on the result. A gap lies between a cell's highest filled and lowest empty levels at Γ, so tail and defect states count. The formation energy is from the elements' crystals and O₂ and N₂ molecules, with no correction. The quench is many orders of magnitude faster than any real melt's, and the glass has no hydrogen or pores, so a deposited film may be denser or lighter. This composition may crystallise or unmix when it is really melted.", "check_against_measurements": "None of these values has been checked against measurements.", "atoms_in_the_cell": {"La": 8, "O": 52, "Si": 20}, "shows_crystalline_order": false, "formation_energy_ev_per_atom": -3.145, "r2scan_gap_ev": 4.403, "hse06_gap_ev": 5.797, "relaxation": {"converged": true, "steps": 12, "energy_change_ev": -0.162, "largest_force_left_ev_per_angstrom": 0.06}, "structure_from_the_learned_potential": {"cubic_cell_side_angstrom": 10.644, "positions_angstrom": {"La": [[9.855, 3.513, 5.37], [1.29, 10.316, 6.791], [5.14, 1.429, 6.672], [7.771, 10.407, 9.746], [2.759, 3.277, 3.321], [2.155, 6.22, 6.584], [5.405, 0.259, 2.181], [8.085, 9.99, 5.184]], "O": [[1.494, 1.449, 3.608], [9.845, 10.241, 6.287], [3.456, 8.375, 4.752], [5.427, 10.412, 4.692], [4.341, 2.339, 1.526], [0.421, 2.14, 6.779], [6.795, 4.504, 5.309], [10.147, 5.762, 1.286], [0.212, 4.192, 3.357], [3.36, 3.989, 10.329], [9.475, 7.6, 3.363], [3.632, 9.537, 2.392], [2.116, 3.866, 8.239], [0.604, 7.731, 10.486], [1.417, 3.825, 1.124], [2.934, 1.783, 6.738], [9.431, 3.184, 1.34], [1.835, 3.979, 5.61], [7.534, 1.203, 1.293], [7.508, 9.005, 7.758], [1.672, 7.683, 2.898], [5.99, 3.54, 10.281], [1.562, 1.94, 9.962], [0.224, 4.256, 9.703], [1.443, 10.083, 9.512], [5.937, 3.817, 7.648], [0.253, 9.742, 3.685], [5.417, 7.035, 0.349], [4.273, 6.972, 2.75], [5.569, 9.657, 0.011], [7.63, 3.088, 3.219], [10.057, 4.905, 7.199], [5.226, 7.956, 8.592], [6.82, 6.296, 7.281], [9.282, 6.251, 9.458], [1.71, 8.015, 8.043], [8.774, 7.935, 0.834], [6.741, 1.607, 8.635], [7.486, 9.249, 2.876], [5.851, 8.248, 5.961], [7.402, 1.892, 5.471], [0.691, 0.319, 1.313], [9.805, 0.627, 9.831], [0.713, 7.596, 5.302], [3.936, 9.975, 6.761], [6.991, 6.676, 2.41], [3.217, 8.268, 10.253], [5.052, 4.811, 1.695], [8.303, 3.833, 8.933], [5.094, 2.657, 4.393], [9.519, 1.22, 3.123], [4.403, 5.547, 6.303]], "Si": [[1.834, 2.951, 6.916], [8.495, 2.144, 2.159], [4.668, 3.636, 0.586], [0.355, 8.087, 3.824], [0.391, 0.525, 2.893], [9.641, 4.792, 8.764], [6.403, 7.866, 7.476], [4.625, 9.243, 5.511], [1.75, 8.463, 9.591], [8.154, 7.866, 2.387], [5.475, 6.384, 1.824], [6.659, 3.039, 4.545], [10.603, 4.272, 1.747], [3.231, 8.175, 3.106], [5.91, 5.113, 6.596], [9.891, 6.898, 0.171], [0.669, 0.649, 10.346], [6.807, 3.213, 8.927], [1.749, 3.58, 9.979], [4.841, 8.295, 10.14]]}}, "structure_relaxed_by_dft": {"cubic_cell_side_angstrom": 10.644, "positions_angstrom": {"La": [[9.828, 3.446, 5.48], [1.261, 10.49, 6.971], [5.108, 1.382, 6.662], [7.84, 10.452, 9.68], [2.681, 3.227, 3.391], [2.226, 6.347, 6.549], [5.406, 0.204, 2.114], [8.11, 10.044, 5.145]], "O": [[1.415, 1.398, 3.747], [9.892, 10.465, 6.181], [3.465, 8.323, 4.657], [5.373, 10.413, 4.605], [4.32, 2.347, 1.575], [0.455, 2.236, 6.95], [6.822, 4.476, 5.263], [10.199, 5.74, 1.333], [0.206, 4.143, 3.4], [3.338, 4.038, 10.415], [9.474, 7.532, 3.386], [3.599, 9.512, 2.307], [2.122, 3.991, 8.319], [0.655, 7.703, 10.519], [1.386, 3.752, 1.178], [2.942, 1.883, 6.862], [9.378, 3.195, 1.388], [1.82, 4.048, 5.684], [7.597, 1.129, 1.186], [7.506, 9.032, 7.671], [1.658, 7.657, 2.867], [5.927, 3.437, 10.255], [1.613, 1.95, 9.95], [0.19, 4.208, 9.755], [1.609, 10.073, 9.694], [5.956, 3.842, 7.621], [0.162, 9.702, 3.58], [5.526, 7.009, 0.293], [4.267, 6.953, 2.637], [5.623, 9.625, 10.6], [7.42, 2.955, 3.116], [9.988, 4.885, 7.249], [5.23, 7.957, 8.536], [6.842, 6.33, 7.196], [9.311, 6.236, 9.501], [1.735, 8.075, 8.088], [8.83, 7.919, 0.855], [6.757, 1.607, 8.574], [7.518, 9.238, 2.861], [5.782, 8.285, 5.933], [7.371, 1.883, 5.454], [0.641, 0.478, 1.357], [9.95, 0.53, 9.697], [0.714, 7.65, 5.293], [3.812, 9.989, 6.635], [7.003, 6.675, 2.414], [3.287, 8.158, 10.274], [5.137, 4.792, 1.674], [8.272, 3.83, 8.984], [5.014, 2.677, 4.499], [9.447, 1.238, 3.166], [4.442, 5.557, 6.233]], "Si": [[1.859, 3.069, 7.016], [8.441, 2.109, 2.131], [4.658, 3.618, 0.613], [0.349, 8.073, 3.797], [0.316, 0.542, 2.94], [9.624, 4.766, 8.816], [6.395, 7.891, 7.405], [4.57, 9.252, 5.423], [1.82, 8.443, 9.653], [8.176, 7.85, 2.389], [5.518, 6.368, 1.773], [6.598, 3.005, 4.529], [10.586, 4.231, 1.797], [3.222, 8.145, 3.02], [5.941, 5.119, 6.545], [9.94, 6.871, 0.207], [0.741, 0.657, 10.386], [6.785, 3.204, 8.905], [1.748, 3.6, 10.026], [4.903, 8.254, 10.104]]}}, "run_times": ["a learned potential's quench at 7 K/ps in LAMMPS, 4 melts to a run, 4 runs (397 to 402 atoms): 4,342 to 4,796 s each on 4 vCPUs (AMD EPYC).", "a learned potential's quench of 6 small cells in LAMMPS (80 atoms): 245 s on 4 vCPUs (AMD EPYC).", "r²SCAN relaxation, 6 runs (80 atoms): 34 to 88 s each on 16 vCPUs (AMD EPYC, Intel Xeon).", "r²SCAN single point, 6 runs (80 atoms): 6 to 14 s each on 16 vCPUs (AMD EPYC, Intel Xeon).", "HSE06 single point, 6 runs (80 atoms): 13 to 40 s each on 16 vCPUs (AMD EPYC)."]}